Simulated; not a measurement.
{"material": "F-43m ZnSe(100) on P4₂/nmc HfO₂(001)", "family": "junctions of semiconductors and insulators", "design": {"substrate": "HfO2 P4_2/nmc", "film": "ZnSe", "fit": 1}, "method": "One abrupt interface between two stoichiometric slabs in vacuum, at 0 K, with the film strained to the substrate. Indices are on the axes of each space group's standard setting. Each crystal was relaxed beforehand in r²SCAN+rVV10 in VASP. The learned potential PET-MAD ranked its faces and endings, and with D3 chose the arrangement, and but for magnetic metals and some other magnets set the film's thinning and inner displacements and each slab's far face, which DFT holds as they are. r²SCAN+rVV10 in our DFT code (PAW, 480 eV, dipole correction) relaxed up to 6 Å on each side of the interface, and the same atoms of each slab alone, for up to three pairs of endings. The values are those of the pair with the highest work of separation less the cost of its two cuts, which is the potential's less what the bare slabs gain in DFT. Band edges are those of the unstrained bulk crystals in HSE06, plus any spin–orbit shift from r²SCAN in VASP, lined up by the atoms' potentials in each slab's middle, and followed to the interface along any field there.", "check_against_measurements": {"summary": "The valence offsets were compared with published measurements on 103 pairs, whatever face was measured, and the conduction offsets on 40, many of them derived from measured gaps. They were 0.91 and 0.93 eV off (root mean square). Half of the valence offsets were within 0.38 eV, but 19 missed by over 1 eV, and the worst by 3.9 eV. Sorted afterwards, those with a face that is said to be made neutral by a partly filled plane, or with a warning of a field, did no better than predicting no change, and those with a gap of over 6 eV were about 1.2 eV off. The work and the dipole are unchecked. About a fifth of the library was added after this comparison: most of its magnets, ordered alloys and semimetals, every crystal of over 24 atoms, and those with Pr, Nd or a noble gas.", "properties": {"valence offset": {"bar": "missed, with a mean error in a change of 0.92 eV, against a bar of 0.35 and 1.76 for predicting no change", "least_change_taken_as_resolved": "0.95 eV"}, "conduction offset": {"bar": "missed, with a mean error in a change of 0.70 eV, against a bar of 0.35 and 1.42 for predicting no change", "least_change_taken_as_resolved": "0.95 eV"}}}, "known_limit": "Our DFT code often warns that a k-mesh, which is shifted off Γ, lacks the crystal's symmetry. For 107 bulk crystals with that warning, the HSE06 gaps were within 0.1 eV of VASP's. Its effect on the slabs is untested.", "warnings": ["Nothing tests how far the two crystals would react in time, or whether this interface could be grown. Other faces, endings or oxygen contents can give very different values."], "caution": "Some of these results are doubtful; see the notes after them.", "substrate": {"formula": "HfO2", "space_group": "P4_2/nmc", "lattice_lengths_A": [3.564, 3.564, 5.152], "face": "(001)", "cells_in_the_ending": 1, "outer_planes_before_relaxing": "O, Hf at 1.0 Å, O at 2.1 Å, O at 2.6 Å", "on_the_relaxed_bare_face": "each element's outermost atom lies at a depth of 0.0 Å for O and 0.9 Å for Hf", "hse06_gap_eV": 6.3, "r2scan_rvv10_gap_without_spin_orbit_coupling_eV": 5.16, "spin_orbit_coupling_included": true, "bare_ionisation_energy_eV": 9.08, "bare_electron_affinity_eV": 2.77}, "film": {"formula": "ZnSe", "space_group": "F-43m", "lattice_lengths_A": [5.645, 5.645, 5.645], "face": "(100)", "cells_in_the_ending": 2, "outer_planes_before_relaxing": "Zn, Se₂ at 1.4 Å, Zn₂ at 2.8 Å", "on_the_relaxed_bare_face": "each element's outermost atom lies at a depth of 0.0 Å for Zn and 0.1 Å for Se", "note": "The lattice lengths are the unstrained crystal's, and the bare levels the strained film's.", "hse06_gap_eV": 2.34, "r2scan_rvv10_gap_without_spin_orbit_coupling_eV": 1.87, "spin_orbit_coupling_included": true, "bare_ionisation_energy_eV": 5.83, "bare_electron_affinity_eV": 3.49}, "fit": "4 cells of ZnSe(100) on 5 of HfO₂(001), with [01-1] along [120], in 63.5 Å² and 161 atoms; the film is strained by −0.2% and −0.2% in the plane and +0.3% along its normal", "values": {"valence_offset_eV": 3.69, "conduction_offset_eV": -0.28, "work_of_separation_J_per_m2": 0.44, "shortest_distance_across_A": 2.04, "interface_dipole_eV": 0.44, "alignment": "straddling (type I), with the lower conduction edge in ZnSe and the higher valence edge in ZnSe"}, "standard_errors": {}, "definitions": {"valence_offset_eV": "The film's valence edge less the substrate's.", "conduction_offset_eV": "The film's conduction edge less the substrate's.", "work_of_separation_J_per_m2": "The energy to part the interface into two relaxed slabs, with the film still strained.", "shortest_distance_across_A": "The shortest distance between an atom of the substrate and one of the film.", "interface_dipole_eV": "How far joining raises the film's levels against the substrate's, from where a common vacuum level puts them."}, "search": ["the learned potential PET-MAD, with D3's dispersion, relaxed 32 placings of 2 pairs of endings, and has a work of separation of 0.51 J/m² for this one", "HfO₂ ends, before relaxing and in one cell of its face, in O, Hf at 1.0 Å, O at 2.1 Å, O at 2.6 Å", "ZnSe(100) is made neutral by a partly filled outer plane, and ends, before relaxing and in 2 cells of its face, in Zn, Se₂ at 1.4 Å, Zn₂ at 2.8 Å"], "other_endings": ["in the same DFT with ZnSe ending in Se, Zn₂ at 1.4 Å, Se₂ at 2.8 Å, which ranks 0.14 J/m² behind: valence offset +2.98 eV, conduction offset −0.99 eV, dipole +1.11 eV and work of separation 0.59 J/m², with a bare ionisation energy of 7.21 eV for ZnSe and Zn–O nearest across (its joined cell's furthest atom, of Se, moved 3.02 Å; less sure, for a rearranged joined cell)"], "bonding": "shortest distance across 2.04 Å (Zn–O, the film's atom first); contacts within 1.17 times their covalent radii and 0.7 Å of both atoms' shortest: Zn–O 3.1 per nm² at 2.04–2.05 Å, Se–Hf 3.1 per nm² at 3.41–3.44 Å", "structure": {"cell_A": [[3.564, 7.128, 0.0], [-7.128, 3.564, 0.0], [0.0, 0.0, 50.4]], "symbols": "O Hf O O Hf O O Hf O O Hf O O Hf O O Hf O O Hf O O Hf O O Hf O O Hf O O Hf O O Hf O O Hf O O Hf O O Hf O O Hf O O Hf O O Hf O O Hf O O Hf O O Hf O O Hf O O Hf O O Hf O O Hf O O Hf O O Hf O O Hf O O Hf O O Hf O O Hf O O Hf O O Hf O O Hf O O Hf O Zn Se Se Zn Zn Se Se Zn Zn Se Se Zn Zn Se Se Zn Zn Se Se Zn Zn Se Se Zn Zn Se Se Zn Zn Se Se Zn Zn Se Se Zn Zn Se Se Zn Zn Se Se Zn Zn Se Se Zn Zn Se Se Zn Zn Se Se Zn", "substrate_atoms": 105, "positions_from_the_learned_potential_A": [[-1.81, 3.57, 6.56], [-1.8, 5.35, 7.51], [-3.59, 5.36, 8.44], [-1.8, 3.57, 9.17], [-3.59, 3.56, 10.14], [-3.57, 5.35, 11.14], [-1.78, 3.56, 11.74], [-1.78, 5.35, 12.75], [-3.56, 5.35, 13.79], [-1.78, 3.56, 14.29], [-3.56, 3.56, 15.33], [-3.56, 5.35, 16.37], [-1.78, 3.56, 16.87], [-1.78, 5.35, 17.91], [-3.56, 5.39, 18.95], [-1.78, 3.58, 19.52], [-3.56, 3.57, 20.5], [-3.37, 5.33, 21.51], [-1.7, 3.57, 22.25], [-1.74, 5.32, 23.2], [-3.48, 5.19, 24.11], [-1.81, 7.14, 6.56], [-1.8, 8.92, 7.51], [-3.59, 8.92, 8.44], [-1.8, 7.14, 9.17], [-3.59, 7.13, 10.14], [-3.57, 8.91, 11.14], [-1.78, 7.13, 11.74], [-1.78, 8.91, 12.75], [-3.56, 8.91, 13.79], [-1.78, 7.13, 14.29], [-3.56, 7.13, 15.33], [-3.56, 8.91, 16.37], [-1.78, 7.13, 16.87], [-1.78, 8.91, 17.91], [-3.56, 8.93, 18.93], [-1.77, 7.15, 19.54], [-3.58, 7.08, 20.48], [-3.49, 8.9, 21.47], [-1.64, 7.1, 22.29], [-1.79, 8.95, 23.04], [-3.5, 8.91, 24.04], [-5.37, 3.57, 6.56], [-5.37, 5.35, 7.51], [-0.02, 1.79, 8.44], [-5.37, 3.57, 9.17], [3.54, 7.13, 10.14], [-0.0, 1.78, 11.14], [-5.34, 3.56, 11.74], [-5.35, 5.35, 12.75], [0.0, 1.78, 13.79], [-5.35, 3.56, 14.29], [0.0, 0.0, 15.33], [0.0, 1.78, 16.37], [-5.35, 3.56, 16.87], [-5.35, 5.35, 17.91], [0.0, 1.78, 18.95], [-5.33, 3.6, 19.51], [0.01, 0.04, 20.49], [-0.06, 1.8, 21.51], [-5.34, 3.65, 22.18], [-5.28, 5.34, 23.24], [0.04, 1.93, 24.11], [1.76, 3.57, 6.56], [1.76, 5.35, 7.51], [-0.02, 5.36, 8.44], [1.76, 3.57, 9.17], [-0.02, 3.56, 10.14], [-0.0, 5.35, 11.14], [-5.34, 7.13, 11.74], [1.78, 5.35, 12.75], [-0.0, 5.35, 13.79], [1.78, 3.56, 14.29], [0.0, 3.56, 15.33], [-0.0, 5.35, 16.37], [1.78, 3.56, 16.87], [1.78, 5.35, 17.91], [-0.0, 5.37, 18.94], [1.77, 3.57, 19.51], [-0.01, 3.56, 20.5], [0.14, 5.32, 21.51], [-5.2, 7.04, 22.19], [1.91, 5.3, 23.04], [0.19, 5.19, 24.1], [1.76, 7.14, 6.56], [-1.8, 1.79, 7.51], [-0.02, 8.92, 8.44], [1.76, 7.14, 9.17], [-0.02, 7.13, 10.14], [-0.0, 8.91, 11.14], [1.78, 7.13, 11.74], [-1.78, 1.78, 12.75], [-3.56, 1.78, 13.79], [1.78, 7.13, 14.29], [0.0, 7.13, 15.33], [-3.56, 1.78, 16.37], [1.78, 7.13, 16.87], [-1.78, 1.78, 17.91], [-3.56, 1.81, 18.94], [1.78, 7.14, 19.54], [0.0, 7.12, 20.53], [-3.56, 1.8, 21.51], [1.83, 7.15, 22.27], [-1.7, 1.8, 23.18], [-3.62, 1.94, 24.09], [-1.72, 3.56, 43.84], [-0.71, 5.56, 43.72], [-4.5, 6.9, 43.72], [-0.82, 0.88, 42.25], [0.96, 4.45, 42.25], [0.06, 2.67, 40.82], [1.86, 6.23, 40.82], [-1.71, 3.56, 39.4], [-5.28, 5.34, 39.4], [-0.82, 5.34, 37.99], [-4.39, 7.12, 37.99], [-0.82, 0.89, 36.57], [0.96, 4.45, 36.57], [0.07, 2.67, 35.16], [1.85, 6.23, 35.16], [-3.49, 8.91, 33.74], [0.07, 7.12, 33.74], [-0.82, 5.34, 32.33], [-4.39, 7.12, 32.33], [-0.82, 0.88, 30.88], [0.98, 4.46, 30.91], [0.13, 2.66, 29.53], [1.9, 6.19, 29.48], [-3.5, 8.91, 27.89], [0.07, 7.13, 28.14], [-1.37, 5.59, 26.85], [-4.58, 7.18, 26.51], [0.53, 4.63, 26.0], [-3.5, 8.91, 43.84], [-6.06, 3.78, 43.72], [-2.71, 1.56, 43.72], [-2.6, 6.23, 42.25], [-4.39, 2.67, 42.25], [-1.72, 8.02, 40.82], [-3.49, 4.44, 40.82], [-3.49, 8.91, 39.4], [0.07, 7.12, 39.4], [-6.17, 3.56, 37.99], [-2.6, 1.78, 37.99], [-2.6, 6.23, 36.57], [-4.39, 2.67, 36.57], [-1.71, 8.01, 35.16], [-3.49, 4.45, 35.16], [-1.71, 3.56, 33.74], [-5.28, 5.34, 33.74], [-6.17, 3.56, 32.33], [-2.6, 1.78, 32.33], [-2.6, 6.24, 30.88], [-4.41, 2.66, 30.91], [-1.76, 8.06, 29.48], [-3.55, 4.46, 29.54], [-1.71, 3.56, 28.2], [-5.28, 5.34, 27.98], [-5.97, 3.52, 26.5], [-2.05, 1.54, 26.85], [-3.96, 2.5, 26.0]], "relaxed_positions_A": [[-1.81, 3.57, 6.56], [-1.8, 5.35, 7.51], [-3.59, 5.36, 8.44], [-1.8, 3.57, 9.17], [-3.59, 3.56, 10.14], [-3.57, 5.35, 11.14], [-1.78, 3.56, 11.74], [-1.78, 5.35, 12.75], [-3.56, 5.35, 13.79], [-1.78, 3.56, 14.29], [-3.56, 3.56, 15.33], [-3.56, 5.35, 16.37], [-1.78, 3.56, 16.87], [-1.78, 5.35, 17.91], [-3.56, 5.37, 18.92], [-1.78, 3.57, 19.51], [-3.56, 3.58, 20.51], [-3.38, 5.33, 21.48], [-1.68, 3.58, 22.27], [-1.72, 5.33, 23.25], [-3.49, 5.14, 24.08], [-1.81, 7.14, 6.56], [-1.8, 8.92, 7.51], [-3.59, 8.92, 8.44], [-1.8, 7.14, 9.17], [-3.59, 7.13, 10.14], [-3.57, 8.91, 11.14], [-1.78, 7.13, 11.74], [-1.78, 8.91, 12.75], [-3.56, 8.91, 13.79], [-1.78, 7.13, 14.29], [-3.56, 7.13, 15.33], [-3.56, 8.91, 16.37], [-1.78, 7.13, 16.87], [-1.78, 8.91, 17.91], [-3.56, 8.89, 18.9], [-1.76, 7.13, 19.53], [-3.58, 7.08, 20.49], [-3.48, 8.91, 21.43], [-1.64, 7.08, 22.28], [-1.78, 8.95, 23.02], [-3.48, 8.91, 24.01], [-5.37, 3.57, 6.56], [-5.37, 5.35, 7.51], [-0.02, 1.79, 8.44], [-5.37, 3.57, 9.17], [3.54, 7.13, 10.14], [-0.0, 1.78, 11.14], [-5.34, 3.56, 11.74], [-5.35, 5.35, 12.75], [0.0, 1.78, 13.79], [-5.35, 3.56, 14.29], [0.0, 0.0, 15.33], [0.0, 1.78, 16.37], [-5.35, 3.56, 16.87], [-5.35, 5.35, 17.91], [-0.0, 1.76, 18.92], [-5.33, 3.58, 19.49], [0.02, 0.06, 20.51], [-0.01, 1.81, 21.49], [-5.34, 3.65, 22.15], [-5.28, 5.35, 23.23], [0.07, 2.0, 24.09], [1.76, 3.57, 6.56], [1.76, 5.35, 7.51], [-0.02, 5.36, 8.44], [1.76, 3.57, 9.17], [-0.02, 3.56, 10.14], [-0.0, 5.35, 11.14], [-5.34, 7.13, 11.74], [1.78, 5.35, 12.75], [0.0, 5.35, 13.79], [1.78, 3.56, 14.29], [0.0, 3.56, 15.33], [0.0, 5.35, 16.37], [1.78, 3.56, 16.87], [1.78, 5.35, 17.91], [-0.0, 5.34, 18.92], [1.77, 3.54, 19.5], [-0.01, 3.58, 20.52], [0.18, 5.34, 21.48], [-5.17, 7.05, 22.17], [1.94, 5.32, 23.03], [0.24, 5.2, 24.06], [1.76, 7.14, 6.56], [-1.8, 1.79, 7.51], [-0.02, 8.92, 8.44], [1.76, 7.14, 9.17], [-0.02, 7.13, 10.14], [-0.0, 8.91, 11.14], [1.78, 7.13, 11.74], [-1.78, 1.78, 12.75], [-3.56, 1.78, 13.79], [1.78, 7.13, 14.29], [0.0, 7.13, 15.33], [-3.56, 1.78, 16.37], [1.78, 7.13, 16.87], [-1.78, 1.78, 17.91], [-3.56, 1.78, 18.92], [1.79, 7.12, 19.53], [0.01, 7.13, 20.53], [-3.56, 1.8, 21.48], [1.87, 7.19, 22.27], [-1.7, 1.82, 23.24], [-3.64, 1.95, 24.05], [-1.72, 3.56, 43.72], [-0.71, 5.56, 43.6], [-4.49, 6.9, 43.6], [-0.82, 0.88, 42.13], [0.96, 4.45, 42.13], [0.06, 2.67, 40.7], [1.86, 6.23, 40.7], [-1.71, 3.56, 39.28], [-5.28, 5.34, 39.28], [-0.82, 5.34, 37.87], [-4.39, 7.12, 37.87], [-0.82, 0.89, 36.45], [0.96, 4.45, 36.45], [0.07, 2.67, 35.04], [1.85, 6.23, 35.04], [-3.49, 8.91, 33.62], [0.07, 7.12, 33.62], [-0.82, 5.34, 32.21], [-4.39, 7.12, 32.21], [-0.83, 0.88, 30.78], [0.98, 4.46, 30.81], [0.11, 2.68, 29.41], [1.88, 6.2, 29.35], [-3.49, 8.91, 27.82], [0.07, 7.12, 27.99], [-1.4, 5.58, 26.64], [-4.53, 7.14, 26.4], [0.56, 4.57, 25.97], [-3.5, 8.91, 43.72], [-6.06, 3.78, 43.6], [-2.71, 1.56, 43.6], [-2.6, 6.23, 42.13], [-4.39, 2.67, 42.13], [-1.72, 8.02, 40.7], [-3.49, 4.44, 40.7], [-3.49, 8.91, 39.28], [0.07, 7.12, 39.28], [-6.17, 3.56, 37.87], [-2.6, 1.78, 37.87], [-2.6, 6.23, 36.45], [-4.39, 2.67, 36.45], [-1.71, 8.01, 35.04], [-3.49, 4.45, 35.04], [-1.71, 3.56, 33.62], [-5.28, 5.34, 33.62], [-6.17, 3.56, 32.21], [-2.6, 1.78, 32.21], [-2.6, 6.24, 30.78], [-4.41, 2.66, 30.81], [-1.74, 8.04, 29.35], [-3.54, 4.44, 29.41], [-1.71, 3.56, 28.07], [-5.27, 5.35, 27.91], [-6.01, 3.55, 26.4], [-2.03, 1.53, 26.65], [-3.98, 2.56, 25.98]], "largest_force_eV_per_A": 0.073}, "notes_on_the_results": {"warnings": ["ZnSe's bare levels, and so the dipole, are those of its partly filled plane, and may be far from a real surface's. So may the line-up, where the crystals hardly bond.", "Alone, the slab of ZnSe has rearranged, moving an atom of Zn by 1.2 Å, much as in the joined cell. Its bare levels are that slab's, and the work is measured against it."]}, "run_times": ["structure search with the learned potential PET-MAD and D3 (161 atoms): 691 s on 16 vCPUs (AMD EPYC).", "r²SCAN+rVV10 potentials and edges of a bulk crystal in our DFT code, 2 runs (2 to 6 atoms): 4 to 5 s each on 16 vCPUs (AMD EPYC, Intel Xeon).", "HSE06 band edges of a bulk crystal in our DFT code, 2 runs (2 to 6 atoms): 6 to 7 s each on 16 vCPUs (AMD EPYC).", "r²SCAN+rVV10 relaxation of a slab in our DFT code, 5 runs (56 to 161 atoms): 65 to 839 s each on 16 vCPUs (AMD EPYC).", "r²SCAN+rVV10 single point of a slab in our DFT code, 5 runs (56 to 161 atoms): 49 to 576 s each on 16 vCPUs (AMD EPYC, Intel Xeon)."]}